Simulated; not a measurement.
{"material": "P6₃/mmc Ti₂AlC(0001) on I-42m NiSi₃P₄(102)", "family": "metals on semiconductors and insulators", "design": {"substrate": "NiSi3P4", "film": "Ti2AlC", "fit": 1}, "method": "One abrupt interface between two stoichiometric slabs in vacuum, at 0 K, with the film strained to the substrate. Indices are on the axes of each space group's standard setting. Each crystal was relaxed beforehand in r²SCAN+rVV10 in VASP. The learned potential PET-MAD ranked its faces and endings, and with D3 chose the arrangement, and but for magnetic metals and some other magnets set the film's thinning and inner displacements and each slab's far face, which DFT holds as they are. r²SCAN+rVV10 in our DFT code (PAW, 480 eV, dipole correction) relaxed up to 6 Å on each side of the interface, and the same atoms of each slab alone, for up to three pairs of endings. The values are those of the pair with the highest work of separation less the cost of its two cuts, which is the potential's less what the bare slabs gain in DFT. Band edges are those of the unstrained bulk crystals in HSE06, plus any spin–orbit shift from r²SCAN in VASP, lined up by the atoms' potentials in each slab's middle, and followed to the interface along any field there.", "check_against_measurements": {"summary": "The barriers were compared with published measurements on 249 pairs, whatever face was measured and with a pair's two barriers related by its measured gap, and were 0.45 eV off for electrons and 0.53 for holes (root mean square), with the largest misses on wide gaps. Their differences between two substrates under one metal beat predicting none, though for electrons only narrowly without the gaps of over 5 eV, but those between two metals on one substrate didn't: they were 0.44 eV off against 0.38, though 70% of those measured at 0.2 eV or more had the right sign. The works were compared with those of 62 pairs, mostly from liquid drops on ceramics or glass and then raised by 28% (the median by which the solid metals' calculated surface energies exceed their liquids' measured surface tensions), and were 0.76 J/m² too high on average, most of all on nitrides, SiC and diamond, and their differences were worse than predicting none (1.04 against 0.54 J/m²). The dipole is unchecked. Where two metals' barriers were calculated to differ by 0.65 eV or more, the measured difference was typically a third of that, so a ranking of metals is the calculation's, and may not hold in real contacts. The 25 electron barriers that were calculated at 0.6 eV or less, with 1.5 eV or more for holes, were 0.5 eV too low on average. About a fifth of the library was added after this comparison: most of its magnets, ordered alloys and semimetals, every crystal of over 24 atoms, and those with Pr, Nd or a noble gas. Eleven electron barriers with those metals, seven of them Cr's, were then 0.77 eV off, or 0.43 without Cr on BN, which was 2.2 eV too low. Three more were stopped unfinished.", "properties": {"electron barrier": {"bar": "missed, with an error in a change of substrate of 0.63 eV, against a bar of 0.40 and 1.31 for predicting no change", "least_change_taken_as_resolved": "0.65 eV"}, "hole barrier": {"bar": "missed, with an error in a change of substrate of 0.80 eV, against a bar of 0.40 and 1.71 for predicting no change", "least_change_taken_as_resolved": "0.8 eV"}}, "failed": {"a barrier's change between two metals on one substrate": "an error of 0.44 eV, against a bar of 0.40 and 0.38 for predicting no change", "work of separation": "an error in a change of 1.04 J/m², against a bar of 0.45 and 0.54 for predicting no change"}}, "known_limit": "Against measurements of liquid metals on crystals with a gap, this method's works of separation did worse than predicting no change. They are those of ideal, clean faces, and can be many times the measured ones, above all on diamond, SiC and nitrides. Our DFT code often warns that a k-mesh, which is shifted off Γ, lacks the crystal's symmetry. For 107 bulk crystals with that warning, the HSE06 gaps were within 0.1 eV of VASP's. Its effect on the slabs is untested.", "warnings": ["Nothing tests how far the two crystals would react in time, or whether this interface could be grown. Other faces, endings or oxygen contents can give very different values."], "caution": "Some of these results are doubtful; see the notes after them.", "substrate": {"formula": "NiSi3P4", "space_group": "I-42m", "lattice_lengths_A": [5.155, 5.155, 10.338], "face": "(102)", "cells_in_the_ending": 1, "outer_planes_before_relaxing": "NiSi₃P₄, NiSi₃P₄ at 1.9 Å", "on_the_relaxed_bare_face": "each element's outermost atom lies at a depth of 0.0 Å for P, 1.3 Å for Si and 1.3 Å for Ni", "hse06_gap_eV": 0.91, "r2scan_rvv10_gap_without_spin_orbit_coupling_eV": 0.42, "spin_orbit_coupling_included": false, "bare_ionisation_energy_eV": 5.5, "bare_electron_affinity_eV": 4.59}, "film": {"formula": "Ti2AlC", "space_group": "P6_3/mmc", "lattice_lengths_A": [3.052, 3.052, 13.682], "face": "(0001)", "cells_in_the_ending": 1, "outer_planes_before_relaxing": "Ti, C at 1.1 Å, Ti at 2.3 Å", "on_the_relaxed_bare_face": "each element's outermost atom lies at a depth of 0.0 Å for Ti, 1.2 Å for C and 4.7 Å for Al", "note": "The lattice lengths are the unstrained crystal's, and the bare levels the strained film's.", "bare_work_function_eV": 4.74}, "fit": "10 cells of Ti₂AlC(0001) on 1 of NiSi₃P₄(102), with [1-100] along [010], in 75.3 Å² and 184 atoms; the film is strained by −2.5% and −4.3% in the plane and +1.8% along its normal", "values": {"electron_barrier_eV": 0.33, "hole_barrier_eV": 0.58, "work_of_separation_J_per_m2": 3.67, "shortest_distance_across_A": 2.48, "interface_dipole_eV": -0.19}, "standard_errors": {}, "definitions": {"electron_barrier_eV": "The substrate's conduction edge less the Fermi level.", "hole_barrier_eV": "The Fermi level less the substrate's valence edge.", "work_of_separation_J_per_m2": "The energy to part the interface into two relaxed slabs, with the film still strained.", "shortest_distance_across_A": "The shortest distance between an atom of the substrate and one of the film.", "interface_dipole_eV": "How far joining raises the film's levels against the substrate's, from where a common vacuum level puts them."}, "search": ["the learned potential PET-MAD, with D3's dispersion, relaxed 32 placings of 2 pairs of endings, and has a work of separation of 3.99 J/m² for this one", "NiSi₃P₄ ends, before relaxing and in one cell of its face, in NiSi₃P₄, NiSi₃P₄ at 1.9 Å", "Ti₂AlC ends, before relaxing and in one cell of its face, in Ti, C at 1.1 Å, Ti at 2.3 Å"], "other_endings": [], "bonding": "shortest distance across 2.48 Å (Ti–P, the film's atom first); contacts within 1.17 times their covalent radii and 0.7 Å of both atoms' shortest: Ti–P 15.9 per nm² at 2.48–3.04 Å, Ti–Si 12.0 per nm² at 2.48–3.15 Å, Ti–Ni 4.0 per nm² at 2.52–3.09 Å", "structure": {"cell_A": [[5.155, 0.0, 0.0], [0.0, 14.6, 0.0], [0.0, 0.0, 50.4]], "symbols": "P P Ni Si Si Si P P P P Ni Si Si Si P P P P Ni Si Si Si P P P P Ni Si Si Si P P P P Ni Si Si Si P P P P Ni Si Si Si P P P P Ni Si Si Si P P P P Ni Si Si Si P P P P Ni Si Si Si P P P P Ni Si Si Si P P P P Ni Si Si Si P P P P Ni Si Si Si P P P P Ni Si Si Si P P Al Ti C Ti Al Ti C Ti Al Ti C Ti Al Ti C Ti Al Ti C Ti Al Ti C Ti Al Ti C Ti Al Ti C Ti Al Ti C Ti Al Ti C Ti Al Ti C Ti Al Ti C Ti Al Ti C Ti Al Ti C Ti Al Ti C Ti Al Ti C Ti Al Ti C Ti Al Ti C Ti Al Ti C Ti Al Ti C Ti", "substrate_atoms": 104, "positions_from_the_learned_potential_A": [[1.27, 12.86, 7.85], [1.35, 5.44, 7.68], [0.56, 7.34, 8.4], [0.57, 0.31, 8.49], [0.4, 11.06, 8.95], [0.59, 3.49, 8.41], [1.14, 9.34, 7.77], [1.19, 1.85, 7.1], [3.93, 7.31, 9.55], [3.77, 0.26, 9.62], [2.15, 1.86, 9.4], [2.4, 9.0, 9.53], [2.52, 5.51, 9.52], [2.58, 12.91, 9.65], [3.75, 3.54, 9.59], [3.58, 10.94, 9.86], [1.27, 1.91, 11.42], [1.24, 9.18, 11.48], [0.06, 11.02, 11.33], [5.08, 3.7, 11.42], [5.07, 0.11, 11.46], [0.01, 7.29, 11.45], [1.22, 12.85, 11.48], [1.34, 5.46, 11.52], [3.91, 11.01, 13.21], [3.82, 3.77, 13.27], [2.58, 5.52, 13.28], [2.58, 12.82, 13.28], [2.58, 9.17, 13.28], [2.58, 1.87, 13.28], [3.82, 7.27, 13.3], [3.91, 0.03, 13.36], [1.33, 5.53, 15.03], [1.25, 12.89, 15.09], [0.0, 0.04, 15.11], [5.15, 7.34, 15.11], [5.15, 3.69, 15.11], [5.15, 10.99, 15.11], [1.25, 1.79, 15.12], [1.33, 9.15, 15.18], [3.91, 0.05, 16.86], [3.82, 7.41, 16.92], [2.58, 9.16, 16.93], [2.58, 1.86, 16.93], [2.58, 12.81, 16.93], [2.58, 5.51, 16.93], [3.82, 10.91, 16.95], [3.91, 3.67, 17.01], [1.33, 9.17, 18.68], [1.25, 1.93, 18.74], [0.0, 3.68, 18.76], [0.0, 10.98, 18.76], [0.0, 7.33, 18.76], [0.0, 0.03, 18.76], [1.25, 5.43, 18.77], [1.33, 12.79, 18.83], [3.91, 3.69, 20.51], [3.82, 11.05, 20.57], [2.58, 12.8, 20.58], [2.58, 5.5, 20.58], [2.58, 1.85, 20.58], [2.58, 9.15, 20.58], [3.82, 14.55, 20.6], [3.91, 7.31, 20.66], [1.33, 12.81, 22.33], [1.25, 5.57, 22.39], [0.0, 7.32, 22.41], [5.15, 0.02, 22.41], [5.15, 10.97, 22.41], [0.0, 3.67, 22.41], [1.25, 9.07, 22.42], [1.33, 1.83, 22.48], [3.91, 7.33, 24.16], [3.82, 0.09, 24.22], [2.58, 1.84, 24.23], [2.58, 9.14, 24.23], [2.58, 5.49, 24.23], [2.58, 12.79, 24.23], [3.82, 3.59, 24.25], [3.91, 10.95, 24.31], [1.3, 1.84, 25.93], [1.22, 9.22, 26.05], [0.03, 10.98, 25.99], [5.13, 3.66, 26.08], [0.03, 14.6, 26.01], [5.13, 7.31, 26.08], [1.26, 12.72, 26.03], [1.35, 5.47, 26.22], [3.93, 10.99, 27.71], [3.74, 3.64, 27.87], [2.55, 5.49, 28.12], [2.63, 12.81, 27.8], [2.49, 9.25, 27.95], [2.6, 1.71, 27.75], [3.71, 7.39, 27.81], [4.02, 14.57, 27.93], [1.0, 5.33, 29.76], [1.51, 12.8, 29.7], [0.12, 14.53, 29.68], [4.06, 6.26, 29.71], [5.03, 3.16, 29.69], [4.97, 11.22, 29.71], [1.58, 1.64, 29.71], [1.3, 9.31, 29.85], [4.32, 5.68, 43.3], [0.04, 7.14, 41.04], [0.9, 5.68, 39.85], [4.34, 5.68, 38.68], [0.05, 7.15, 36.4], [4.34, 5.69, 34.17], [0.91, 5.71, 33.05], [0.1, 7.14, 31.75], [4.32, 8.6, 43.3], [0.04, 10.06, 41.04], [0.9, 8.6, 39.85], [4.34, 8.6, 38.68], [0.05, 10.07, 36.4], [4.36, 8.61, 34.15], [0.95, 8.59, 33.02], [0.04, 10.01, 31.89], [1.74, 7.14, 43.3], [2.62, 8.6, 41.04], [3.48, 7.14, 39.85], [1.76, 7.14, 38.68], [2.63, 8.61, 36.4], [1.8, 7.15, 34.17], [3.52, 7.14, 32.99], [2.64, 8.57, 31.82], [4.32, 11.52, 43.3], [0.04, 12.98, 41.04], [0.9, 11.52, 39.85], [4.34, 11.52, 38.68], [0.05, 12.99, 36.4], [4.32, 11.55, 34.1], [0.91, 11.52, 32.92], [0.01, 12.95, 31.74], [1.74, 10.06, 43.3], [2.62, 11.52, 41.04], [3.48, 10.06, 39.85], [1.76, 10.06, 38.68], [2.63, 11.53, 36.4], [1.77, 10.09, 34.15], [3.46, 10.06, 32.96], [2.61, 11.47, 31.63], [4.32, 14.44, 43.3], [0.04, 1.3, 41.04], [0.9, 14.44, 39.85], [4.34, 14.44, 38.68], [0.05, 1.31, 36.4], [4.31, 14.44, 34.05], [0.9, 14.45, 32.87], [0.02, 1.36, 31.75], [1.74, 12.98, 43.3], [2.62, 14.44, 41.04], [3.48, 12.98, 39.85], [1.76, 12.98, 38.68], [2.63, 14.45, 36.4], [1.76, 13.0, 34.06], [3.44, 12.98, 32.84], [2.56, 14.45, 31.6], [4.32, 2.76, 43.3], [0.04, 4.22, 41.04], [0.9, 2.76, 39.85], [4.34, 2.76, 38.68], [0.05, 4.23, 36.4], [4.33, 2.75, 34.12], [0.91, 2.78, 32.95], [0.02, 4.3, 31.89], [1.74, 1.3, 43.3], [2.62, 2.76, 41.04], [3.48, 1.3, 39.85], [1.76, 1.3, 38.68], [2.63, 2.77, 36.4], [1.76, 1.29, 34.08], [3.45, 1.31, 32.86], [2.64, 2.81, 31.72], [1.74, 4.22, 43.3], [2.62, 5.68, 41.04], [3.48, 4.22, 39.85], [1.76, 4.22, 38.68], [2.63, 5.69, 36.4], [1.77, 4.22, 34.15], [3.46, 4.24, 32.98], [2.6, 5.71, 31.81]], "relaxed_positions_A": [[1.27, 12.86, 7.85], [1.35, 5.44, 7.68], [0.56, 7.34, 8.4], [0.57, 0.31, 8.49], [0.4, 11.06, 8.95], [0.59, 3.49, 8.41], [1.14, 9.34, 7.77], [1.19, 1.85, 7.1], [3.93, 7.31, 9.55], [3.77, 0.26, 9.62], [2.15, 1.86, 9.4], [2.4, 9.0, 9.53], [2.52, 5.51, 9.52], [2.58, 12.91, 9.65], [3.75, 3.54, 9.59], [3.58, 10.94, 9.86], [1.27, 1.91, 11.42], [1.24, 9.18, 11.48], [0.06, 11.02, 11.33], [5.08, 3.7, 11.42], [5.07, 0.11, 11.46], [0.01, 7.29, 11.45], [1.22, 12.85, 11.48], [1.34, 5.46, 11.52], [3.91, 11.01, 13.21], [3.82, 3.77, 13.27], [2.58, 5.52, 13.28], [2.58, 12.82, 13.28], [2.58, 9.17, 13.28], [2.58, 1.87, 13.28], [3.82, 7.27, 13.3], [3.91, 0.03, 13.36], [1.33, 5.53, 15.03], [1.25, 12.89, 15.09], [0.0, 0.04, 15.11], [5.15, 7.34, 15.11], [5.15, 3.69, 15.11], [5.15, 10.99, 15.11], [1.25, 1.79, 15.12], [1.33, 9.15, 15.18], [3.91, 0.05, 16.86], [3.82, 7.41, 16.92], [2.58, 9.16, 16.93], [2.58, 1.86, 16.93], [2.58, 12.81, 16.93], [2.58, 5.51, 16.93], [3.82, 10.91, 16.95], [3.91, 3.67, 17.01], [1.33, 9.17, 18.68], [1.25, 1.93, 18.74], [0.0, 3.68, 18.76], [0.0, 10.98, 18.76], [0.0, 7.33, 18.76], [0.0, 0.03, 18.76], [1.25, 5.43, 18.77], [1.33, 12.79, 18.83], [3.91, 3.69, 20.51], [3.82, 11.05, 20.57], [2.58, 12.8, 20.58], [2.58, 5.5, 20.58], [2.58, 1.85, 20.58], [2.58, 9.15, 20.58], [3.82, 14.55, 20.6], [3.91, 7.31, 20.66], [1.33, 12.81, 22.33], [1.25, 5.57, 22.39], [0.0, 7.32, 22.41], [5.15, 0.02, 22.41], [5.15, 10.97, 22.41], [0.0, 3.67, 22.41], [1.25, 9.07, 22.42], [1.33, 1.83, 22.48], [3.91, 7.33, 24.16], [3.82, 0.09, 24.22], [2.58, 1.84, 24.23], [2.58, 9.14, 24.23], [2.58, 5.49, 24.23], [2.58, 12.79, 24.23], [3.82, 3.59, 24.25], [3.91, 10.95, 24.31], [1.31, 1.82, 25.94], [1.22, 9.22, 26.06], [0.01, 10.97, 26.01], [5.14, 3.65, 26.09], [0.02, 14.58, 26.01], [5.12, 7.31, 26.11], [1.26, 12.7, 26.05], [1.35, 5.47, 26.24], [3.92, 11.0, 27.73], [3.76, 3.64, 27.87], [2.6, 5.48, 28.12], [2.61, 12.82, 27.83], [2.5, 9.23, 27.96], [2.6, 1.71, 27.78], [3.76, 7.38, 27.9], [4.03, 14.56, 27.94], [1.05, 5.34, 29.81], [1.48, 12.79, 29.75], [0.18, 14.58, 29.69], [4.05, 6.16, 29.78], [5.0, 3.15, 29.73], [4.91, 11.23, 29.75], [1.6, 1.69, 29.77], [1.32, 9.38, 29.91], [4.32, 5.68, 43.37], [0.04, 7.14, 41.11], [0.9, 5.68, 39.92], [4.34, 5.68, 38.75], [0.06, 7.15, 36.47], [4.34, 5.69, 34.23], [0.91, 5.71, 33.09], [0.08, 7.14, 31.83], [4.32, 8.6, 43.37], [0.04, 10.06, 41.11], [0.9, 8.6, 39.92], [4.34, 8.6, 38.75], [0.06, 10.07, 36.47], [4.35, 8.61, 34.21], [0.93, 8.59, 33.06], [0.02, 10.0, 31.92], [1.74, 7.14, 43.37], [2.62, 8.6, 41.11], [3.48, 7.14, 39.92], [1.77, 7.14, 38.75], [2.63, 8.61, 36.47], [1.78, 7.15, 34.22], [3.51, 7.14, 33.05], [2.63, 8.57, 31.86], [4.32, 11.52, 43.37], [0.04, 12.98, 41.11], [0.9, 11.52, 39.92], [4.34, 11.52, 38.75], [0.06, 12.99, 36.47], [4.31, 11.55, 34.15], [0.88, 11.52, 32.96], [-0.0, 12.97, 31.79], [1.74, 10.06, 43.37], [2.62, 11.52, 41.11], [3.48, 10.06, 39.92], [1.77, 10.06, 38.75], [2.63, 11.53, 36.47], [1.76, 10.09, 34.19], [3.45, 10.05, 33.0], [2.6, 11.47, 31.7], [4.32, 14.44, 43.37], [0.04, 1.3, 41.11], [0.9, 14.44, 39.92], [4.34, 14.44, 38.75], [0.06, 1.31, 36.47], [4.3, 14.44, 34.1], [0.88, 14.45, 32.95], [0.02, 1.35, 31.81], [1.74, 12.98, 43.37], [2.62, 14.44, 41.11], [3.48, 12.98, 39.92], [1.77, 12.98, 38.75], [2.63, 14.45, 36.47], [1.75, 12.99, 34.11], [3.43, 12.98, 32.89], [2.54, 14.44, 31.67], [4.32, 2.76, 43.37], [0.04, 4.22, 41.11], [0.9, 2.76, 39.92], [4.34, 2.76, 38.75], [0.06, 4.23, 36.47], [4.32, 2.74, 34.17], [0.9, 2.78, 33.0], [0.02, 4.3, 31.93], [1.74, 1.3, 43.37], [2.62, 2.76, 41.11], [3.48, 1.3, 39.92], [1.77, 1.3, 38.75], [2.63, 2.77, 36.47], [1.76, 1.3, 34.13], [3.44, 1.31, 32.9], [2.63, 2.81, 31.78], [1.74, 4.22, 43.37], [2.62, 5.68, 41.11], [3.48, 4.22, 39.92], [1.77, 4.22, 38.75], [2.63, 5.69, 36.47], [1.76, 4.21, 34.2], [3.47, 4.24, 33.04], [2.61, 5.7, 31.88]], "largest_force_eV_per_A": 0.034}, "notes_on_the_results": {"warnings": ["Alone, the slab of NiSi₃P₄ has states deep in its gap, as a face that isn't fully reconstructed does. Its bare levels, the dipole and the work may therefore be far from a real surface's, and so may the line-up where the crystals hardly bond.", "The joined cell has rearranged, moving an atom of Si in NiSi₃P₄ by 1.6 Å, and another search could end elsewhere."]}, "run_times": ["structure search with the learned potential PET-MAD and D3 (184 atoms): 350 s on 16 vCPUs (AMD EPYC).", "r²SCAN+rVV10 potentials and edges of a bulk crystal in our DFT code (8 atoms): 7 s on 16 vCPUs (Intel Xeon).", "HSE06 band edges of a bulk crystal in our DFT code (8 atoms): 8 s on 16 vCPUs (AMD EPYC).", "r²SCAN+rVV10 relaxation of a slab in our DFT code, 3 runs (80 to 184 atoms): 57 to 607 s each on 16 vCPUs (AMD EPYC, Intel Xeon).", "r²SCAN+rVV10 single point of a slab in our DFT code, 3 runs (80 to 184 atoms): 27 to 418 s each on 16 vCPUs (Intel Xeon)."]}